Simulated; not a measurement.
{"series": "Ordered monolayers: R = 1H,1H,2H,2H-perfluorodecyl; Ge(111), with one H on each top Ge atom; 2.41 molecules per nm²", "what_changes": "the head", "about": "These values are gathered from the members' own records, and the series may have further members that aren't given here. A pair of members is compared in the methods that have both. The methods disagree on it if two put it in opposite orders, each by more than any stated margin, and it's otherwise too close to tell if one is within that margin. Signs are counted likewise. A percentage is null where the mean size is within the margin. Agreement between methods doesn't show that they're right.", "quantities": [{"quantity": "the energy of the equation, per molecule, in eV", "methods_and_checks": ["Plane-wave PAW DFT in VASP 6.6.1, at 0 K with no vibrations. rev-vdW-DF2 relaxed the structures, and r²SCAN+rVV10, optB88-vdW and BEEF-vdW are single points on those. These calculations missed our marks against measured monolayers, as their changes of work function are off by 69 to 87%, mostly too negative, and their energies are unchecked. A second, harder search of 55 random layers found a packing over 0.1 eV lower for 3 of them, by up to 0.3 eV (16%). It moved their changes of work function, which depend strongly on the packing, by about 0.14 eV (12%) on average, and by up to 1.6 eV."], "members": [{"member": "Ge–H* + R–CH=CH₂ → Ge–CH₂CH₂R*", "rev-vdW-DF2": -1.85, "r²SCAN+rVV10": -2.06, "optB88-vdW": -2.31, "BEEF-vdW": -1.82}, {"member": "Ge–H* + R–C≡CH → Ge–CH=CHR*", "rev-vdW-DF2": -2.41, "r²SCAN+rVV10": -2.65, "optB88-vdW": -2.87, "BEEF-vdW": -2.46}], "agreement": {"margin": 0.1, "all methods": {"on_each_member's_sign": {"agree": 2, "disagree": 0}, "on_each_pair's_order": {"agree": 1, "disagree": 0}}, "r²SCAN+rVV10 against rev-vdW-DF2": {"on_each_member's_sign": {"agree": 2, "disagree": 0}, "on_each_pair's_order": {"agree": 1, "disagree": 0}, "mean_difference": -0.225, "mean_absolute_difference_as_percent_of_the_mean_size": 10.6, "mean_absolute_difference_in_changes_between_members_as_percent_of_their_mean_size": 5.4}, "optB88-vdW against rev-vdW-DF2": {"on_each_member's_sign": {"agree": 2, "disagree": 0}, "on_each_pair's_order": {"agree": 1, "disagree": 0}, "mean_difference": -0.46, "mean_absolute_difference_as_percent_of_the_mean_size": 21.6, "mean_absolute_difference_in_changes_between_members_as_percent_of_their_mean_size": 0.0}, "BEEF-vdW against rev-vdW-DF2": {"on_each_member's_sign": {"agree": 2, "disagree": 0}, "on_each_pair's_order": {"agree": 1, "disagree": 0}, "mean_difference": -0.01, "mean_absolute_difference_as_percent_of_the_mean_size": 1.9, "mean_absolute_difference_in_changes_between_members_as_percent_of_their_mean_size": 14.3}}}, {"quantity": "the change of work function, in eV", "methods_and_checks": ["Plane-wave PAW DFT in VASP 6.6.1, at 0 K with no vibrations. rev-vdW-DF2 relaxed the structures, and r²SCAN+rVV10, optB88-vdW and BEEF-vdW are single points on those. These calculations missed our marks against measured monolayers, as their changes of work function are off by 69 to 87%, mostly too negative, and their energies are unchecked. A second, harder search of 55 random layers found a packing over 0.1 eV lower for 3 of them, by up to 0.3 eV (16%). It moved their changes of work function, which depend strongly on the packing, by about 0.14 eV (12%) on average, and by up to 1.6 eV."], "members": [{"member": "Ge–H* + R–CH=CH₂ → Ge–CH₂CH₂R*", "rev-vdW-DF2": -0.06, "r²SCAN+rVV10": -0.04, "optB88-vdW": -0.07, "BEEF-vdW": -0.06}, {"member": "Ge–H* + R–C≡CH → Ge–CH=CHR*", "rev-vdW-DF2": 0.63, "r²SCAN+rVV10": 0.64, "optB88-vdW": 0.64, "BEEF-vdW": 0.65}], "agreement": {"margin": 0.3, "all methods": {"on_each_member's_sign": {"agree": 1, "disagree": 0, "too_close_to_tell": 1}, "on_each_pair's_order": {"agree": 1, "disagree": 0}}, "r²SCAN+rVV10 against rev-vdW-DF2": {"on_each_member's_sign": {"agree": 1, "disagree": 0, "too_close_to_tell": 1}, "on_each_pair's_order": {"agree": 1, "disagree": 0}, "mean_difference": 0.015, "mean_absolute_difference_as_percent_of_the_mean_size": 4.3, "mean_absolute_difference_in_changes_between_members_as_percent_of_their_mean_size": 1.4}, "optB88-vdW against rev-vdW-DF2": {"on_each_member's_sign": {"agree": 1, "disagree": 0, "too_close_to_tell": 1}, "on_each_pair's_order": {"agree": 1, "disagree": 0}, "mean_difference": 0.0, "mean_absolute_difference_as_percent_of_the_mean_size": 2.9, "mean_absolute_difference_in_changes_between_members_as_percent_of_their_mean_size": 2.9}, "BEEF-vdW against rev-vdW-DF2": {"on_each_member's_sign": {"agree": 1, "disagree": 0, "too_close_to_tell": 1}, "on_each_pair's_order": {"agree": 1, "disagree": 0}, "mean_difference": 0.01, "mean_absolute_difference_as_percent_of_the_mean_size": 2.9, "mean_absolute_difference_in_changes_between_members_as_percent_of_their_mean_size": 2.9}}}]}